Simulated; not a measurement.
{"material": "P6₃/mcm Ti₅Si₃(10-11) on R-3m NaInSe₂(01-12)", "family": "metals on semiconductors and insulators", "design": {"substrate": "NaInSe2", "film": "Ti5Si3", "fit": 1}, "method": "One abrupt interface between two stoichiometric slabs in vacuum, at 0 K, with the film strained to the substrate. Indices are on the axes of each space group's standard setting. Each crystal was relaxed beforehand in r²SCAN+rVV10 in VASP. The learned potential PET-MAD ranked its faces and endings, and with D3 chose the arrangement, and but for magnetic metals and some other magnets set the film's thinning and inner displacements and each slab's far face, which DFT holds as they are. r²SCAN+rVV10 in our DFT code (PAW, 480 eV, dipole correction) relaxed up to 6 Å on each side of the interface, and the same atoms of each slab alone, for up to three pairs of endings. The values are those of the pair with the highest work of separation less the cost of its two cuts, which is the potential's less what the bare slabs gain in DFT. Band edges are those of the unstrained bulk crystals in HSE06, plus any spin–orbit shift from r²SCAN in VASP, lined up by the atoms' potentials in each slab's middle, and followed to the interface along any field there.", "check_against_measurements": {"summary": "The barriers were compared with published measurements on 249 pairs, whatever face was measured and with a pair's two barriers related by its measured gap, and were 0.45 eV off for electrons and 0.53 for holes (root mean square), with the largest misses on wide gaps. Their differences between two substrates under one metal beat predicting none, though for electrons only narrowly without the gaps of over 5 eV, but those between two metals on one substrate didn't: they were 0.44 eV off against 0.38, though 70% of those measured at 0.2 eV or more had the right sign. The works were compared with those of 62 pairs, mostly from liquid drops on ceramics or glass and then raised by 28% (the median by which the solid metals' calculated surface energies exceed their liquids' measured surface tensions), and were 0.76 J/m² too high on average, most of all on nitrides, SiC and diamond, and their differences were worse than predicting none (1.04 against 0.54 J/m²). The dipole is unchecked. Where two metals' barriers were calculated to differ by 0.65 eV or more, the measured difference was typically a third of that, so a ranking of metals is the calculation's, and may not hold in real contacts. The 25 electron barriers that were calculated at 0.6 eV or less, with 1.5 eV or more for holes, were 0.5 eV too low on average. About a fifth of the library was added after this comparison: most of its magnets, ordered alloys and semimetals, every crystal of over 24 atoms, and those with Pr, Nd or a noble gas. Eleven electron barriers with those metals, seven of them Cr's, were then 0.77 eV off, or 0.43 without Cr on BN, which was 2.2 eV too low. Three more were stopped unfinished.", "properties": {"electron barrier": {"bar": "missed, with an error in a change of substrate of 0.63 eV, against a bar of 0.40 and 1.31 for predicting no change", "least_change_taken_as_resolved": "0.65 eV"}, "hole barrier": {"bar": "missed, with an error in a change of substrate of 0.80 eV, against a bar of 0.40 and 1.71 for predicting no change", "least_change_taken_as_resolved": "0.8 eV"}}, "failed": {"a barrier's change between two metals on one substrate": "an error of 0.44 eV, against a bar of 0.40 and 0.38 for predicting no change", "work of separation": "an error in a change of 1.04 J/m², against a bar of 0.45 and 0.54 for predicting no change"}}, "known_limit": "Against measurements of liquid metals on crystals with a gap, this method's works of separation did worse than predicting no change. They are those of ideal, clean faces, and can be many times the measured ones, above all on diamond, SiC and nitrides. Our DFT code often warns that a k-mesh, which is shifted off Γ, lacks the crystal's symmetry. For 107 bulk crystals with that warning, the HSE06 gaps were within 0.1 eV of VASP's. Its effect on the slabs is untested.", "warnings": ["Nothing tests how far the two crystals would react in time, or whether this interface could be grown. Other faces, endings or oxygen contents can give very different values."], "caution": "Some of these results are doubtful; see the notes after them.", "substrate": {"formula": "NaInSe2", "space_group": "R-3m", "lattice_lengths_A": [3.979, 3.979, 20.692], "face": "(01-12)", "cells_in_the_ending": 1, "outer_planes_before_relaxing": "Se, NaIn at 1.6 Å (the cut goes through a plane of Se₂, and leaves it partly filled, with Se)", "on_the_relaxed_bare_face": "each element's outermost atom lies at a depth of 0.0 Å for Se, 1.6 Å for In and 1.6 Å for Na", "hse06_gap_eV": 1.78, "r2scan_rvv10_gap_without_spin_orbit_coupling_eV": 1.46, "spin_orbit_coupling_included": true, "bare_ionisation_energy_eV": 6.56, "bare_electron_affinity_eV": 4.78}, "film": {"formula": "Ti5Si3", "space_group": "P6_3/mcm", "lattice_lengths_A": [7.44, 7.44, 5.104], "face": "(10-11)", "cells_in_the_ending": 1, "outer_planes_before_relaxing": "Ti₂, TiSi at 0.6 Å, TiSi at 1.0 Å, TiSi at 1.4 Å", "on_the_relaxed_bare_face": "each element's outermost atom lies at a depth of 0.0 Å for Ti and 0.4 Å for Si", "note": "The lattice lengths are the unstrained crystal's, and the bare levels the strained film's.", "bare_work_function_eV": 3.49}, "fit": "2 cells of Ti₅Si₃(10-11) on 4 of NaInSe₂(01-12), with [1-210] along [01-1-1], in 115.7 Å² and 208 atoms; the film is strained by −2.3% and −3.2% in the plane and +1.9% along its normal", "values": {"electron_barrier_eV": 0.18, "hole_barrier_eV": 1.6, "work_of_separation_J_per_m2": 2.22, "shortest_distance_across_A": 2.44, "interface_dipole_eV": -1.47}, "standard_errors": {"electron_barrier_eV": 0.2, "hole_barrier_eV": 0.2, "interface_dipole_eV": 0.2}, "definitions": {"electron_barrier_eV": "The substrate's conduction edge less the Fermi level.", "hole_barrier_eV": "The Fermi level less the substrate's valence edge.", "work_of_separation_J_per_m2": "The energy to part the interface into two relaxed slabs, with the film still strained.", "shortest_distance_across_A": "The shortest distance between an atom of the substrate and one of the film.", "interface_dipole_eV": "How far joining raises the film's levels against the substrate's, from where a common vacuum level puts them.", "standard_errors": "Rough allowances for tied endings, a field in a slab, charge in r²SCAN's bands or a semimetal's gap on the k-mesh. They aren't statistical, and leave out the method's own error."}, "search": ["the learned potential PET-MAD, with D3's dispersion, relaxed 48 placings of 3 pairs of endings, and has a work of separation of 2.37 J/m² for this one", "NaInSe₂ ends, before relaxing and in one cell of its face, in Se, NaIn at 1.6 Å (the cut goes through a plane of Se₂, and leaves it partly filled, with Se)", "Ti₅Si₃ ends, before relaxing and in one cell of its face, in Ti₂, TiSi at 0.6 Å, TiSi at 1.0 Å, TiSi at 1.4 Å"], "other_endings": ["in the same DFT with Ti₅Si₃ ending in Ti, TiSi at 0.6 Å, TiSi at 1.0 Å, TiSi at 1.4 Å (the cut goes through a plane of Ti₂, and leaves it partly filled, with Ti), which ranks 0.36 J/m² behind: electron barrier 0.05 eV, hole barrier 1.73 eV, dipole −1.26 eV and work of separation 1.82 J/m², with a bare work function of 3.57 eV for Ti₅Si₃ and Ti–Se nearest across (its joined cell's furthest atom, of Se, moved 2.62 Å; less sure, for charge in r²SCAN's own bands and a rearranged joined cell)", "in the same DFT with Ti₅Si₃ ending in TiSi, TiSi at 0.4 Å, TiSi at 0.8 Å, Ti₂ at 1.4 Å, which ranks 0.65 J/m² behind: electron barrier 0.66 eV, hole barrier 1.12 eV, dipole −1.73 eV and work of separation 1.57 J/m², with a bare work function of 3.70 eV for Ti₅Si₃ and Si–Se nearest across (its joined cell's furthest atom, of Se, moved 2.76 Å; less sure, for a rearranged joined cell)"], "bonding": "shortest distance across 2.44 Å (Ti–Se, the film's atom first); contacts within 1.17 times their covalent radii and 0.7 Å of both atoms' shortest: Ti–Se 12.1 per nm² at 2.44–2.79 Å, Ti–In 3.5 per nm² at 2.91–3.00 Å, Si–Na 0.9 per nm² at 3.14 Å", "structure": {"cell_A": [[0.0, 7.27, 0.0], [-15.918, 0.0, 0.0], [0.0, 0.0, 50.4]], "symbols": "Se Na In Se Se Na In Se Se Na In Se Se Na In Se Se Na In Se Se Na In Se Se Na In Se Se Na In Se Se Na In Se Se Na In Se Se Na In Se Se Na In Se Se Na In Se Se Na In Se Se Na In Se Se Na In Se Se Na In Se Se Na In Se Se Na In Se Se Na In Se Se Na In Se Se Na In Se Se Na In Se Se Na In Se Se Na In Se Se Na In Se Se Na In Se Se Na In Se Si Ti Ti Si Ti Si Ti Ti Si Ti Ti Si Ti Si Ti Ti Si Ti Ti Si Ti Si Ti Ti Si Ti Ti Si Ti Si Ti Ti Si Ti Ti Si Ti Si Ti Ti Si Ti Ti Si Ti Si Ti Ti Si Ti Ti Si Ti Si Ti Ti Si Ti Ti Si Ti Si Ti Ti Si Ti Ti Si Ti Si Ti Ti Si Ti Ti Si Ti Si Ti Ti Si Ti Ti Si Ti Si Ti Ti Si Ti Ti Si Ti Si Ti Ti", "substrate_atoms": 112, "positions_from_the_learned_potential_A": [[-7.93, 5.42, 7.62], [-11.93, 0.6, 9.23], [-9.93, 4.71, 9.18], [-11.94, 3.27, 10.67], [-9.94, 6.66, 11.03], [-9.95, 1.91, 12.47], [-11.94, 5.43, 12.49], [-9.95, 4.36, 14.06], [-7.96, 0.38, 14.18], [-11.94, 2.91, 15.76], [-9.95, 6.55, 15.76], [-11.94, 5.44, 17.33], [-9.95, 1.47, 17.45], [-9.95, 4.0, 19.02], [-11.94, 0.37, 19.02], [-9.95, 6.53, 20.6], [-7.96, 2.56, 20.72], [-11.94, 5.09, 22.29], [-9.95, 1.46, 22.29], [-11.94, 0.35, 23.87], [-9.95, 3.65, 23.99], [-9.97, 6.14, 25.5], [-11.96, 2.52, 25.56], [-9.94, 1.42, 27.11], [-8.12, 4.65, 27.21], [-11.79, 7.1, 28.38], [-10.07, 3.45, 29.02], [-12.66, 1.08, 30.71], [-3.95, 5.42, 7.62], [-7.95, 0.6, 9.23], [-5.95, 4.71, 9.18], [-7.96, 3.27, 10.67], [-5.96, 6.66, 11.03], [-5.97, 1.91, 12.47], [-7.96, 5.43, 12.49], [-5.97, 4.36, 14.06], [-3.98, 0.38, 14.18], [-7.96, 2.91, 15.76], [-5.97, 6.55, 15.76], [-7.96, 5.44, 17.33], [-5.97, 1.47, 17.45], [-5.97, 4.0, 19.02], [-7.96, 0.37, 19.02], [-5.97, 6.53, 20.6], [-3.98, 2.56, 20.72], [-7.96, 5.09, 22.29], [-5.97, 1.46, 22.29], [-7.96, 0.35, 23.87], [-5.97, 3.65, 23.99], [-5.95, 6.14, 25.53], [-7.93, 2.57, 25.52], [-5.86, 1.63, 27.17], [-3.93, 4.7, 27.31], [-7.72, 0.04, 28.19], [-6.05, 3.91, 28.91], [-9.15, 6.19, 30.1], [-15.89, 5.42, 7.62], [-3.97, 0.6, 9.23], [-1.97, 4.71, 9.18], [-3.98, 3.27, 10.67], [-1.98, 6.66, 11.03], [-1.99, 1.91, 12.47], [-3.98, 5.43, 12.49], [-1.99, 4.36, 14.06], [-0.0, 0.38, 14.18], [-3.98, 2.91, 15.76], [-1.99, 6.55, 15.76], [-3.98, 5.44, 17.33], [-1.99, 1.47, 17.45], [-1.99, 4.0, 19.02], [-3.98, 0.37, 19.02], [-1.99, 6.53, 20.6], [-0.0, 2.56, 20.72], [-3.98, 5.09, 22.29], [-1.99, 1.46, 22.29], [-3.98, 0.35, 23.87], [-1.99, 3.65, 23.99], [-1.99, 6.12, 25.52], [-3.96, 2.58, 25.51], [-1.91, 1.34, 27.03], [-0.13, 4.67, 27.39], [-3.82, 7.25, 28.44], [-2.03, 3.3, 28.88], [-5.66, 0.07, 30.4], [-11.91, 5.42, 7.62], [-15.91, 0.6, 9.23], [-13.91, 4.71, 9.18], [-0.01, 3.27, 10.67], [-13.92, 6.66, 11.03], [-13.93, 1.91, 12.47], [-15.92, 5.43, 12.49], [-13.93, 4.36, 14.06], [-11.94, 0.38, 14.18], [0.0, 2.91, 15.76], [-13.93, 6.55, 15.76], [-15.92, 5.44, 17.33], [-13.93, 1.47, 17.45], [-13.93, 4.0, 19.02], [0.0, 0.37, 19.02], [-13.93, 6.53, 20.6], [-11.94, 2.56, 20.72], [0.0, 5.09, 22.29], [-13.93, 1.46, 22.29], [-15.92, 0.35, 23.87], [-13.93, 3.65, 23.99], [-13.99, 6.15, 25.6], [-15.87, 2.53, 25.55], [-13.97, 1.43, 27.22], [-12.1, 4.57, 27.46], [-15.89, 7.16, 28.78], [-14.14, 3.7, 29.07], [-2.24, 6.13, 30.7], [-8.94, 6.19, 42.59], [-6.73, 4.82, 42.78], [-12.48, 2.92, 42.22], [-12.34, 0.39, 42.34], [-9.9, 1.19, 42.22], [-7.75, 2.47, 42.02], [-7.04, 0.16, 41.33], [-11.19, 5.61, 41.31], [-10.49, 3.24, 40.74], [-8.31, 4.59, 40.76], [-5.88, 2.81, 40.4], [-5.92, 5.42, 40.36], [-11.43, 1.01, 40.01], [-9.3, 6.89, 40.1], [-8.61, 1.95, 39.43], [-12.71, 3.77, 39.32], [-11.98, 6.11, 38.74], [-9.83, 4.73, 38.71], [-7.46, 6.55, 38.35], [-7.44, 3.91, 38.37], [-5.04, 4.7, 38.0], [-10.86, 2.48, 37.97], [-6.26, 1.95, 37.3], [-10.16, 0.14, 37.39], [-5.52, 6.88, 36.75], [-11.38, 4.66, 36.67], [-8.98, 2.83, 36.34], [-8.97, 5.44, 36.38], [-6.58, 4.66, 36.01], [-12.42, 6.89, 35.92], [-7.78, 0.13, 35.39], [-11.72, 1.95, 35.35], [-7.07, 2.44, 34.72], [-4.98, 1.03, 34.66], [-10.49, 6.49, 34.37], [-10.57, 3.91, 34.27], [-8.16, 4.62, 34.03], [-6.06, 6.1, 33.91], [-5.31, 3.77, 33.35], [-9.34, 1.87, 33.45], [-8.5, 6.81, 32.93], [-6.55, 1.01, 32.53], [-12.02, 2.87, 32.34], [-11.96, 5.42, 32.35], [-9.71, 4.43, 31.81], [-7.59, 3.15, 31.99], [-10.6, 0.18, 31.62], [-6.88, 5.43, 31.39], [-0.98, 2.55, 42.59], [-14.69, 1.18, 42.78], [-4.52, 6.55, 42.22], [-4.39, 4.02, 42.34], [-1.94, 4.83, 42.22], [-15.71, 6.11, 42.02], [-15.0, 3.8, 41.33], [-3.23, 1.97, 41.31], [-2.53, 6.88, 40.74], [-0.35, 0.96, 40.76], [-13.84, 6.44, 40.4], [-13.87, 1.78, 40.36], [-3.47, 4.65, 40.01], [-1.34, 3.26, 40.1], [-0.65, 5.58, 39.43], [-4.75, 0.14, 39.32], [-4.02, 2.47, 38.74], [-1.87, 1.1, 38.71], [-15.42, 2.91, 38.35], [-15.4, 0.28, 38.37], [-13.0, 1.06, 38.0], [-2.9, 6.12, 37.97], [-14.22, 5.59, 37.3], [-2.2, 3.77, 37.39], [-13.52, 3.26, 36.72], [-3.39, 1.03, 36.65], [-1.02, 6.47, 36.28], [-1.0, 1.83, 36.34], [-14.54, 1.03, 35.97], [-4.45, 3.25, 35.92], [-15.77, 3.81, 35.27], [-3.72, 5.6, 35.3], [-15.04, 6.14, 34.6], [-12.95, 4.72, 34.65], [-2.53, 2.96, 34.35], [-2.59, 0.34, 34.21], [-0.19, 1.11, 33.94], [-13.97, 2.53, 33.86], [-13.17, 0.18, 33.26], [-1.33, 5.68, 33.2], [-0.67, 3.31, 32.68], [-14.45, 4.67, 32.38], [-4.13, 6.5, 32.34], [-4.03, 1.82, 32.43], [-1.72, 1.13, 31.74], [-15.41, 6.96, 31.89], [-2.92, 3.86, 31.55], [-14.82, 2.06, 31.4]], "relaxed_positions_A": [[-7.93, 5.42, 7.62], [-11.93, 0.6, 9.23], [-9.93, 4.71, 9.18], [-11.94, 3.27, 10.67], [-9.94, 6.66, 11.03], [-9.95, 1.91, 12.47], [-11.94, 5.43, 12.49], [-9.95, 4.36, 14.06], [-7.96, 0.38, 14.18], [-11.94, 2.91, 15.76], [-9.95, 6.55, 15.76], [-11.94, 5.44, 17.33], [-9.95, 1.47, 17.45], [-9.95, 4.0, 19.02], [-11.94, 0.37, 19.02], [-9.95, 6.53, 20.6], [-7.96, 2.56, 20.72], [-11.94, 5.09, 22.29], [-9.95, 1.46, 22.29], [-11.94, 0.35, 23.87], [-9.95, 3.65, 23.99], [-9.99, 6.12, 25.55], [-11.94, 2.52, 25.58], [-9.94, 1.4, 27.09], [-8.1, 4.66, 27.2], [-11.79, 7.09, 28.43], [-10.02, 3.44, 29.06], [-12.67, 1.12, 30.75], [-3.95, 5.42, 7.62], [-7.95, 0.6, 9.23], [-5.95, 4.71, 9.18], [-7.96, 3.27, 10.67], [-5.96, 6.66, 11.03], [-5.97, 1.91, 12.47], [-7.96, 5.43, 12.49], [-5.97, 4.36, 14.06], [-3.98, 0.38, 14.18], [-7.96, 2.91, 15.76], [-5.97, 6.55, 15.76], [-7.96, 5.44, 17.33], [-5.97, 1.47, 17.45], [-5.97, 4.0, 19.02], [-7.96, 0.37, 19.02], [-5.97, 6.53, 20.6], [-3.98, 2.56, 20.72], [-7.96, 5.09, 22.29], [-5.97, 1.46, 22.29], [-7.96, 0.35, 23.87], [-5.97, 3.65, 23.99], [-5.95, 6.14, 25.57], [-7.93, 2.57, 25.55], [-5.86, 1.62, 27.15], [-3.92, 4.7, 27.29], [-7.71, 0.05, 28.23], [-6.02, 3.91, 28.96], [-9.19, 6.22, 30.1], [-15.89, 5.42, 7.62], [-3.97, 0.6, 9.23], [-1.97, 4.71, 9.18], [-3.98, 3.27, 10.67], [-1.98, 6.66, 11.03], [-1.99, 1.91, 12.47], [-3.98, 5.43, 12.49], [-1.99, 4.36, 14.06], [0.0, 0.38, 14.18], [-3.98, 2.91, 15.76], [-1.99, 6.55, 15.76], [-3.98, 5.44, 17.33], [-1.99, 1.47, 17.45], [-1.99, 4.0, 19.02], [-3.98, 0.37, 19.02], [-1.99, 6.53, 20.6], [0.0, 2.56, 20.72], [-3.98, 5.09, 22.29], [-1.99, 1.46, 22.29], [-3.98, 0.35, 23.87], [-1.99, 3.65, 23.99], [-1.99, 6.11, 25.53], [-3.96, 2.59, 25.52], [-1.91, 1.35, 27.02], [-0.14, 4.66, 27.38], [-3.8, 7.25, 28.46], [-2.03, 3.3, 28.9], [-5.69, 0.07, 30.39], [-11.91, 5.42, 7.62], [-15.91, 0.6, 9.23], [-13.91, 4.71, 9.18], [-0.01, 3.27, 10.67], [-13.92, 6.66, 11.03], [-13.93, 1.91, 12.47], [-15.92, 5.43, 12.49], [-13.93, 4.36, 14.06], [-11.94, 0.38, 14.18], [0.0, 2.91, 15.76], [-13.93, 6.55, 15.76], [-15.92, 5.44, 17.33], [-13.93, 1.47, 17.45], [-13.93, 4.0, 19.02], [0.0, 0.37, 19.02], [-13.93, 6.53, 20.6], [-11.94, 2.56, 20.72], [0.0, 5.09, 22.29], [-13.93, 1.46, 22.29], [-15.92, 0.35, 23.87], [-13.93, 3.65, 23.99], [-13.99, 6.12, 25.63], [-15.87, 2.54, 25.55], [-13.95, 1.4, 27.17], [-12.08, 4.55, 27.46], [-15.91, 7.17, 28.8], [-14.14, 3.61, 29.02], [-2.27, 6.11, 30.72], [-8.95, 6.18, 42.64], [-6.75, 4.81, 42.83], [-12.49, 2.91, 42.27], [-12.36, 0.38, 42.39], [-9.92, 1.18, 42.28], [-7.76, 2.46, 42.08], [-7.06, 0.15, 41.38], [-11.2, 5.6, 41.37], [-10.5, 3.24, 40.79], [-8.32, 4.58, 40.81], [-5.9, 2.8, 40.45], [-5.93, 5.41, 40.41], [-11.45, 1.01, 40.06], [-9.32, 6.88, 40.15], [-8.63, 1.94, 39.49], [-12.72, 3.76, 39.38], [-12.0, 6.1, 38.79], [-9.85, 4.72, 38.76], [-7.48, 6.54, 38.4], [-7.45, 3.9, 38.42], [-5.06, 4.69, 38.05], [-10.87, 2.48, 38.02], [-6.28, 1.95, 37.36], [-10.17, 0.13, 37.45], [-5.52, 6.88, 36.81], [-11.38, 4.65, 36.71], [-9.0, 2.83, 36.38], [-8.97, 5.44, 36.43], [-6.58, 4.67, 36.05], [-12.43, 6.89, 35.97], [-7.78, 0.13, 35.44], [-11.73, 1.96, 35.39], [-7.07, 2.44, 34.77], [-4.99, 1.01, 34.71], [-10.49, 6.49, 34.44], [-10.58, 3.91, 34.31], [-8.17, 4.6, 34.08], [-6.1, 6.1, 33.89], [-5.32, 3.76, 33.37], [-9.35, 1.87, 33.53], [-8.49, 6.81, 32.98], [-6.54, 1.02, 32.53], [-11.99, 2.89, 32.4], [-11.96, 5.42, 32.41], [-9.72, 4.47, 31.84], [-7.62, 3.13, 31.99], [-10.61, 0.18, 31.66], [-6.89, 5.42, 31.41], [-0.99, 2.54, 42.64], [-14.7, 1.17, 42.83], [-4.54, 6.54, 42.27], [-4.4, 4.01, 42.39], [-1.96, 4.82, 42.28], [-15.72, 6.1, 42.08], [-15.01, 3.79, 41.38], [-3.25, 1.96, 41.37], [-2.54, 6.87, 40.79], [-0.36, 0.95, 40.81], [-13.86, 6.43, 40.45], [-13.89, 1.77, 40.41], [-3.49, 4.64, 40.06], [-1.36, 3.25, 40.15], [-0.67, 5.58, 39.49], [-4.76, 0.13, 39.38], [-4.04, 2.46, 38.79], [-1.89, 1.09, 38.76], [-15.43, 2.9, 38.4], [-15.41, 0.27, 38.42], [-13.01, 1.05, 38.05], [-2.92, 6.11, 38.02], [-14.24, 5.58, 37.36], [-2.21, 3.76, 37.45], [-13.53, 3.25, 36.78], [-3.39, 1.01, 36.69], [-1.04, 6.47, 36.33], [-1.0, 1.83, 36.39], [-14.55, 1.02, 36.01], [-4.47, 3.24, 35.97], [-15.77, 3.81, 35.34], [-3.73, 5.59, 35.33], [-15.07, 6.14, 34.64], [-12.97, 4.72, 34.7], [-2.52, 2.94, 34.41], [-2.6, 0.34, 34.23], [-0.19, 1.11, 33.98], [-13.98, 2.53, 33.89], [-13.18, 0.17, 33.32], [-1.33, 5.69, 33.21], [-0.67, 3.32, 32.72], [-14.46, 4.7, 32.44], [-4.14, 6.5, 32.36], [-4.03, 1.81, 32.48], [-1.72, 1.13, 31.73], [-15.42, 6.97, 31.89], [-2.94, 3.85, 31.61], [-14.84, 2.1, 31.44]], "largest_force_eV_per_A": 0.028}, "notes_on_the_results": {"warnings": ["NaInSe₂'s bare levels, and so the dipole, are those of its partly filled plane, and may be far from a real surface's. So may the line-up, where the crystals hardly bond.", "The Fermi level has reached r²SCAN's own conduction band, whose carriers hold it back, so the barriers are less sure. The edges are read just behind the relaxed atoms.", "The joined cell has rearranged, moving an atom of Se in NaInSe₂ by 4.3 Å, and another search could end elsewhere."]}, "run_times": ["structure search with the learned potential PET-MAD and D3 (208 atoms): 493 s on 16 vCPUs (Intel Xeon).", "r²SCAN+rVV10 potentials and edges of a bulk crystal in our DFT code (4 atoms): 10 s on 16 vCPUs (AMD EPYC).", "HSE06 band edges of a bulk crystal in our DFT code (4 atoms): 7 s on 16 vCPUs (AMD EPYC).", "r²SCAN+rVV10 relaxation of a slab in our DFT code, 7 runs (96 to 208 atoms): 88 to 2,168 s each on 16 vCPUs (AMD EPYC, Intel Xeon).", "r²SCAN+rVV10 single point of a slab in our DFT code, 3 runs (208 atoms): 510 to 603 s each on 60 vCPUs (AMD EPYC, Intel Xeon).", "r²SCAN+rVV10 single point of a slab in our DFT code, 4 runs (96 to 112 atoms): 86 to 118 s each on 16 vCPUs (AMD EPYC, Intel Xeon)."]}